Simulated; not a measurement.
{"formula": "La8CuGe5", "space_group": "I-4", "property": "Bader charges", "method": {"name": "r²SCAN, with Bader's analysis of the density", "program": "our DFT code", "known_error": "In our tests on over 100 crystals, our DFT code's and VASP's mean charges of an element differed by 0.01 e in the median, and by about 0.3 e at most, in perchlorates, where our DFT code's match a calculation with all the electrons."}, "notes": ["A Bader charge is not an oxidation state: in a salt it's usually smaller, and in an alloy it also counts how the atoms share the space.", "Our own script averages the atoms' charges, and gives any maximum of the density on a bond between two like atoms of a non-metal or metalloid to those atoms.", "Electrons between the atoms, as in an electride, count as an atom's unless the density has a maximum there."], "values": {"mean_charges_e": {"La": 1.34, "Cu": -1.4, "Ge": -1.86}, "mean_basin_volumes_Å3": {"La": 25.3, "Cu": 30.9, "Ge": 35.1}}, "structure": {"cell": {"a": 9.275, "c": 9.496}, "sites": [["La", "8g", 0.0676, 0.3152, 0.9424], ["La", "8g", 0.0724, 0.1856, 0.3146], ["Cu", "2a", 0, 0, 0], ["Ge", "2c", 0, 0.5, 0.25], ["Ge", "8g", 0.1244, 0.2508, 0.6267]], "relaxed_in": "r²SCAN", "starting_structure": "a guess, made by putting other elements into a known structure and scaling its cell"}, "ground_state": {"method": "r²SCAN", "program": "our DFT code", "energy_above_hull_meV_per_atom": 42, "magnetic_order": "none"}, "run_times": {"this_property": ["Our DFT code, r²SCAN single point with Bader charges (14 atoms, 6×6×6 k-mesh): 28 s on 16 vCPUs (AMD EPYC)."]}}